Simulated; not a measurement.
{"formula": "Hf5NbMn6", "space_group": "Immm", "property": "magnetocrystalline anisotropy and orbital moments", "method": {"name": "r²SCAN with spin–orbit coupling, in the projected form, by second variation, summed by tetrahedra, without the spins' canting", "program": "dft", "known_error": "On 20 ferromagnetic metals in our tests, given their measured structures and orders, it had the measured easy direction for 16 and the anisotropy constant within a factor of two for 10, but another order can reverse its sign. r²SCAN has no unique form for spins that can tilt. On 60 random magnets with small cells, in the DFT code but with smearing, older PAW data and coarser k-meshes, the spin–orbit part in its multicollinear form, which we trust less, differed from the projected form's by a median of 21%, and had the other sign for 6."}, "notes": ["These values belong to the calculated collinear order, which may well not be the real one, and another order would have others.", "The anisotropy field is 2K/M, the magnetic hardness is √(K/μ₀M²), and the bound on the energy product is for a coercivity as large as that field.", "With so heavy an element, second variation can be a third off a self-consistent result.", "The anisotropy is for 0 K, and includes the dipolar energy. We haven't tested the orbital moments against measurements.", "An element's sites are numbered as they come in the structure.", "The remaining notes are on the crystal's structure and ground state.", "r²SCAN can give a metal moments that are too large, or that the real one lacks, and can choose the wrong order.", "r²SCAN's large moments on Mn made several metals' volumes over 5% too large in our tests."], "values": {"anisotropy_constant_MJ_per_m3": 5.76, "anisotropy_energy_meV_per_magnetic_atom": 1.3, "easy_axis": "b", "hard_axis": "c", "direction_is_clear_of_the_k_point_error": true, "anisotropy_field_T": 18, "magnetic_hardness_parameter": 3.32, "bound_on_the_energy_product_kJ_per_m3": 131, "spin_magnetisation_T": 0.81, "orbital_moments_μB": {"spins along b": {"Hf1": -0.091, "Hf2": -0.044, "Hf3": -0.085, "Nb": -0.02, "Mn1": -0.035, "Mn2": -0.037}, "spins along a": {"Hf1": -0.031, "Hf2": -0.046, "Hf3": -0.065, "Nb": -0.024, "Mn1": -0.029, "Mn2": -0.028}}}, "structure": {"cell": {"a": 4.632, "b": 6.692, "c": 13.737}, "sites": [["Hf", "2a", 0, 0, 0], ["Hf", "4i", 0, 0, 0.3164], ["Hf", "4j", 0.5, 0, 0.1609], ["Nb", "2d", 0.5, 0, 0.5], ["Mn", "4h", 0, 0.2241, 0.5], ["Mn", "8l", 0, 0.2796, 0.1529]], "relaxed_in": "r²SCAN", "starting_structure": "a guess, made by putting other elements into a known structure and scaling its cell"}, "ground_state": {"method": "r²SCAN", "program": "dft", "energy_above_hull_meV_per_atom": 123, "magnetic_order": "ferrimagnetic"}, "notes_on_the_results": {"notes": ["Spin–orbit coupling is added to the collinear state by second variation. In r²SCAN the spin moments within atomic spheres are Hf1 −0.41, Hf2 −0.37, Hf3 −0.47, Nb −1.01, Mn1 3.43, Mn2 3.26 μB. The magnetic atoms are taken to be those of Mn1 and Mn2.", "The easiest direction is b. Spins along a cost 1.28 meV per magnetic atom more, and along c, the hardest, 1.72. The barrier between the first two is K = 5.76 MJ/m³, to within about 0.20 from the k-points and how they are summed.", "In meV per magnetic atom, the energy along a less that along b is made of +1.37 from spin–orbit coupling in second variation with smearing, −0.09 from removing the smearing and +0.00 from the dipolar fields between the atoms (without a sample's shape). Half the change in each element's spin–orbit energy is Hf +1.23, Nb −0.04, Mn −0.01. That splits what two elements cause together equally between them, and would add up to the first part if second order were exact.", "Orbital moments are means over a site's atoms, projected on orthogonalised (Löwdin) atomic orbitals, in second variation, and positive where parallel to the atom's spin.", "The dipolar part is summed over the spin density of the run without spin–orbit coupling. It leaves out each atom's field on itself, taking an atom to be all the points that lie nearest to it.", "In its projected form, r²SCAN sees the spin density only along the direction that is being tested, so a tilt of the spins away from that direction has no exchange field. Symmetry lets the spins cant when they lie along some of these directions. The projected form leaves out the energy of that canting, which can exceed the whole anisotropy, and reverse its sign.", "The finest k-mesh has 1,944 points. The directions' energies are summed on it by tetrahedra, which have no smearing but converge more slowly with the k-mesh. The density, the spin and orbital moments and the elements' shares have a Gaussian smearing of 0.1 eV. The PAW data and the cutoff, of 528 eV, are the defaults of the DFT code."]}, "run_times": {"this_property": ["r²SCAN single point (12 atoms, 243 k-points, spin-polarised): 78 s on 8 vCPUs (Intel Xeon).", "NumPy and SciPy, dipolar sum over the spin density: 10 s on 8 vCPUs (Intel Xeon).", "r²SCAN single point with force-theorem magnetic anisotropy, continued from the converged state (12 atoms, 243 k-points, 1,944-point k-mesh for the non-self-consistent bands, spin-polarised): 17 min on 8 vCPUs (Intel Xeon).", "Together these used 2.4 vCPU-hours."]}}